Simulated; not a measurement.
{"series": "Wet etching by H₂O₂ with F⁻, as an oxidant, with 3 further water molecules: Si–GeH₃, with H or GeH₃ on the centre", "what_changes": "the number of GeH₃ groups on the centre", "about": "These values are gathered from the members' own records, and the series may have further members that aren't given here. A pair of members is compared in the methods that have both. The methods disagree on it if two put it in opposite orders, each by more than any stated margin, and it's otherwise too close to tell if one is within that margin. Signs are counted likewise. A percentage is null where the mean size is within the margin. Agreement between methods doesn't show that they're right.", "quantities": [{"quantity": "the free-energy barrier at 25 °C, in kJ/mol, as the largest rise from the separate reactants, their complex or an intermediate", "methods_and_checks": ["Each cluster is a free molecule, whose name gives the bond that breaks after a dash, or as atoms 1 and 2 of its SMILES, and one step's rate isn't a film's etch rate. The functionals' values are def2-TZVPD single points by PySCF 2.15.1, in SMD water unless another continuum is named, on B3LYP-D4's structures, which a learned potential proposed, and with B3LYP-D4's vibrations. Any CCSD(T) is Psi4 1.11's DLPNO, with MP2's correction to the basis limit and ωB97M-V's solvation. The separate reactants are the cluster alone, and the etchant with its waters, each at 1 mol/L but for water, which is pure. Every method's barrier is along the path whose top is the lowest found by ωB97M-V, though it may start from a minimum beside that path, and every method's highest free energy is on that same path, which needn't be the lowest by the other methods. These calculations missed their check against measurements. ωB97M-V's barriers are 13 kJ/mol (17%) off on average for molecules in water, and order 49 of 53 clearly different pairs rightly, but its differences are about as far off as the measured ones are large. Against films' etch rates it's 27 kJ/mol (30%) off for Si, Ge and their compounds, and 44 (54%) too low for metals' oxides. It orders only 24 of 35 clear pairs of films rightly, and wrongly makes nitride faster than silica in dilute HF, and Ge slower than Si in H₂O₂.", "In our oxidations by peroxides, ωB97M-V is on average 14 kJ/mol (about 12% of the barrier) above CCSD(T) at 100 highest saddles whose O–O is over 1.7 Å, by up to 49, but on average level with it at 292 shorter ones. So a barrier with a long O–O is probably too high, and its choice between two mechanisms with unlike O–O lengths is unreliable.", "The products' complex is the lowest oxidised form that was found, which may lie further steps beyond the last saddle.", "The etchant's parts start together, and the cost of bringing them together from a dilute bath is left out."], "members": [{"member": "SiH₃–GeH₃", "note": "Oxidation in several steps. Its zero leaves out the coming together of F⁻ and H₂O₂ from a dilute bath, whose free energy is −6 kJ/mol by ωB97M-V at 1 mol/L, from three waters round each.", "ωB97M-V": 119.9, "PBE0-D3(BJ)": 105.8, "r²SCAN-D4": 76.8, "LC-ωPBE-D3(BJ)": 146.2, "ωB97M-V in C-PCM": 105.5}, {"member": "SiH₂(GeH₃)–GeH₃", "note": "Oxidation in several steps. Its zero leaves out the coming together of F⁻ and H₂O₂ from a dilute bath, whose free energy is −6 kJ/mol by ωB97M-V at 1 mol/L, from three waters round each.", "ωB97M-V": 124.3, "PBE0-D3(BJ)": 108.8, "r²SCAN-D4": 82.5, "LC-ωPBE-D3(BJ)": 149.0, "ωB97M-V in C-PCM": 107.1}, {"member": "SiH(GeH₃)₂–GeH₃", "note": "Oxidation in several steps. Its zero leaves out the coming together of F⁻ and H₂O₂ from a dilute bath, whose free energy is −6 kJ/mol by ωB97M-V at 1 mol/L, from three waters round each.", "ωB97M-V": 127.1, "PBE0-D3(BJ)": 113.2, "r²SCAN-D4": 83.3, "LC-ωPBE-D3(BJ)": 157.2, "ωB97M-V in C-PCM": 107.4}, {"member": "Si(GeH₃)₃–GeH₃", "note": "Oxidation in several steps. Its zero leaves out the coming together of F⁻ and H₂O₂ from a dilute bath, whose free energy is −6 kJ/mol by ωB97M-V at 1 mol/L, from three waters round each.", "ωB97M-V": 135.0, "PBE0-D3(BJ)": 122.3, "r²SCAN-D4": 90.8, "LC-ωPBE-D3(BJ)": 167.7, "ωB97M-V in C-PCM": 113.7}], "agreement": {"margin": 4.0, "all methods": {"on_each_member's_sign": {"agree": 4, "disagree": 0}, "on_each_pair's_order": {"agree": 3, "disagree": 0, "too_close_to_tell": 3}}, "PBE0-D3(BJ) against ωB97M-V": {"on_each_member's_sign": {"agree": 4, "disagree": 0}, "on_each_pair's_order": {"agree": 4, "disagree": 0, "too_close_to_tell": 2}, "mean_difference": -14.1, "mean_absolute_difference_as_percent_of_the_mean_size": 11.1, "mean_absolute_difference_in_changes_between_members_as_percent_of_their_mean_size": 17.9}, "r²SCAN-D4 against ωB97M-V": {"on_each_member's_sign": {"agree": 4, "disagree": 0}, "on_each_pair's_order": {"agree": 5, "disagree": 0, "too_close_to_tell": 1}, "mean_difference": -43.2, "mean_absolute_difference_as_percent_of_the_mean_size": 34.1, "mean_absolute_difference_in_changes_between_members_as_percent_of_their_mean_size": 16.4}, "LC-ωPBE-D3(BJ) against ωB97M-V": {"on_each_member's_sign": {"agree": 4, "disagree": 0}, "on_each_pair's_order": {"agree": 4, "disagree": 0, "too_close_to_tell": 2}, "mean_difference": 28.4, "mean_absolute_difference_as_percent_of_the_mean_size": 22.5, "mean_absolute_difference_in_changes_between_members_as_percent_of_their_mean_size": 57.8}, "ωB97M-V in C-PCM against ωB97M-V": {"on_each_member's_sign": {"agree": 4, "disagree": 0}, "on_each_pair's_order": {"agree": 3, "disagree": 0, "too_close_to_tell": 3}, "mean_difference": -18.1, "mean_absolute_difference_as_percent_of_the_mean_size": 14.3, "mean_absolute_difference_in_changes_between_members_as_percent_of_their_mean_size": 48.2}}}, {"quantity": "the path's highest free energy above the separate reactants at 25 °C, in kJ/mol", "methods_and_checks": ["Each cluster is a free molecule, whose name gives the bond that breaks after a dash, or as atoms 1 and 2 of its SMILES, and one step's rate isn't a film's etch rate. The functionals' values are def2-TZVPD single points by PySCF 2.15.1, in SMD water unless another continuum is named, on B3LYP-D4's structures, which a learned potential proposed, and with B3LYP-D4's vibrations. Any CCSD(T) is Psi4 1.11's DLPNO, with MP2's correction to the basis limit and ωB97M-V's solvation. The separate reactants are the cluster alone, and the etchant with its waters, each at 1 mol/L but for water, which is pure. Every method's barrier is along the path whose top is the lowest found by ωB97M-V, though it may start from a minimum beside that path, and every method's highest free energy is on that same path, which needn't be the lowest by the other methods. These calculations missed their check against measurements. ωB97M-V's barriers are 13 kJ/mol (17%) off on average for molecules in water, and order 49 of 53 clearly different pairs rightly, but its differences are about as far off as the measured ones are large. Against films' etch rates it's 27 kJ/mol (30%) off for Si, Ge and their compounds, and 44 (54%) too low for metals' oxides. It orders only 24 of 35 clear pairs of films rightly, and wrongly makes nitride faster than silica in dilute HF, and Ge slower than Si in H₂O₂.", "In our oxidations by peroxides, ωB97M-V is on average 14 kJ/mol (about 12% of the barrier) above CCSD(T) at 100 highest saddles whose O–O is over 1.7 Å, by up to 49, but on average level with it at 292 shorter ones. So a barrier with a long O–O is probably too high, and its choice between two mechanisms with unlike O–O lengths is unreliable.", "The products' complex is the lowest oxidised form that was found, which may lie further steps beyond the last saddle.", "The etchant's parts start together, and the cost of bringing them together from a dilute bath is left out."], "members": [{"member": "SiH₃–GeH₃", "ωB97M-V": 119.9, "PBE0-D3(BJ)": 105.8, "r²SCAN-D4": 76.8, "LC-ωPBE-D3(BJ)": 146.2, "ωB97M-V in C-PCM": 105.5}, {"member": "SiH₂(GeH₃)–GeH₃", "ωB97M-V": 124.3, "PBE0-D3(BJ)": 108.8, "r²SCAN-D4": 82.5, "LC-ωPBE-D3(BJ)": 149.0, "ωB97M-V in C-PCM": 107.1}, {"member": "SiH(GeH₃)₂–GeH₃", "ωB97M-V": 127.1, "PBE0-D3(BJ)": 113.2, "r²SCAN-D4": 83.3, "LC-ωPBE-D3(BJ)": 157.2, "ωB97M-V in C-PCM": 107.4}, {"member": "Si(GeH₃)₃–GeH₃", "ωB97M-V": 135.0, "PBE0-D3(BJ)": 122.3, "r²SCAN-D4": 90.8, "LC-ωPBE-D3(BJ)": 167.7, "ωB97M-V in C-PCM": 113.7}], "agreement": {"margin": 4.0, "all methods": {"on_each_member's_sign": {"agree": 4, "disagree": 0}, "on_each_pair's_order": {"agree": 3, "disagree": 0, "too_close_to_tell": 3}}, "PBE0-D3(BJ) against ωB97M-V": {"on_each_member's_sign": {"agree": 4, "disagree": 0}, "on_each_pair's_order": {"agree": 4, "disagree": 0, "too_close_to_tell": 2}, "mean_difference": -14.1, "mean_absolute_difference_as_percent_of_the_mean_size": 11.1, "mean_absolute_difference_in_changes_between_members_as_percent_of_their_mean_size": 17.9}, "r²SCAN-D4 against ωB97M-V": {"on_each_member's_sign": {"agree": 4, "disagree": 0}, "on_each_pair's_order": {"agree": 5, "disagree": 0, "too_close_to_tell": 1}, "mean_difference": -43.2, "mean_absolute_difference_as_percent_of_the_mean_size": 34.1, "mean_absolute_difference_in_changes_between_members_as_percent_of_their_mean_size": 16.4}, "LC-ωPBE-D3(BJ) against ωB97M-V": {"on_each_member's_sign": {"agree": 4, "disagree": 0}, "on_each_pair's_order": {"agree": 4, "disagree": 0, "too_close_to_tell": 2}, "mean_difference": 28.4, "mean_absolute_difference_as_percent_of_the_mean_size": 22.5, "mean_absolute_difference_in_changes_between_members_as_percent_of_their_mean_size": 57.8}, "ωB97M-V in C-PCM against ωB97M-V": {"on_each_member's_sign": {"agree": 4, "disagree": 0}, "on_each_pair's_order": {"agree": 3, "disagree": 0, "too_close_to_tell": 3}, "mean_difference": -18.1, "mean_absolute_difference_as_percent_of_the_mean_size": 14.3, "mean_absolute_difference_in_changes_between_members_as_percent_of_their_mean_size": 48.2}}}]}